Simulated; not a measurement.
{"formula": "Fr2NaCmCl6", "space_group": "Fm-3m", "property": "a calculation that gave no result", "of": {"calculation": "magnetocrystalline anisotropy", "settings": {"functional": "r2SCAN", "self-consistent": true}}, "method": {"name": "magnetocrystalline anisotropy, for the crystal as relaxed in r²SCAN+rVV10", "program": "dft"}, "notes": ["The remaining notes are on the crystal's structure and ground state.", "Nearly all the compounds of Cm and Fr from which the hull is built are copies of like elements' compounds, so a missing competing phase is likelier than usual.", "The gap of a halide in r²SCAN+rVV10 is typically 25 to 35% too narrow, by our tests.", "With spin–orbit coupling a gap in r²SCAN+rVV10 is usually too narrow, so it needn't be nearer the real one than the gap without.", "r²SCAN+rVV10 can choose the wrong magnetic order, or give one to a crystal that really has none."], "caution": "The crystal's structure or ground state is in some doubt; see the notes after the results.", "structure": {"cell": {"a": 10.805}, "sites": [["Fr", "8c", 0.25, 0.25, 0.25], ["Na", "4a", 0, 0, 0], ["Cm", "4b", 0.5, 0.5, 0.5], ["Cl", "24e", 0.2514, 0, 0]], "relaxed_in": "r²SCAN+rVV10", "starting_structure": "a guess, made by putting other elements into another crystal's structure, with its cell estimated from like compounds, by learned potentials and a fit to DFT's volumes"}, "ground_state": {"method": "r²SCAN+rVV10", "program": "dft", "energy_above_hull_meV_per_atom": 0, "magnetic_order": "ferromagnetic", "kind_of_order_is_decided_in_this_method": false}, "notes_on_the_results": {"notes": ["The anisotropy is not settled, since it is cubic, and a 5f shell with a moment can give it a huge anisotropy of fourth order, which isn't calculated. The finest k-mesh has 27 points, with 174 empty bands and a smearing of 0.05 eV. By its cubic symmetry the crystal has no anisotropy of second order.", "The remaining notes are on the crystal's structure and ground state.", "The magnetic order is undecided, since the lowest states are too close to rank with confidence. The spins lie 7.6 Å or more apart and hardly couple, so they would be paramagnetic at all but the lowest temperatures.", "The gap depends on the order: in r²SCAN+rVV10 and on the same k-points, another state, with opposed spins and no net moment, has a gap that is 0.07 eV wider."]}, "run_times": {"this_calculation": ["r²SCAN single point with force-theorem magnetic anisotropy (10 atoms, 3×3×3 k-mesh, spin-polarised): 40 s on 4 vCPUs (Intel Xeon)."]}}